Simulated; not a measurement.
{"material": "Fd-3m Ge(100) on C2/m As₂Te₃(100)", "family": "junctions of semiconductors and insulators", "design": {"substrate": "As2Te3", "film": "Ge", "fit": 1}, "method": "One abrupt interface between two stoichiometric slabs in vacuum, at 0 K, with the film strained to the substrate. Indices are on the axes of each space group's standard setting. Each crystal was relaxed beforehand in r²SCAN+rVV10 in VASP. The learned potential PET-MAD ranked its faces and endings, and with D3 chose the arrangement, and but for magnetic metals and some other magnets set the film's thinning and inner displacements and each slab's far face, which DFT holds as they are. r²SCAN+rVV10 in our DFT code (PAW, 480 eV, dipole correction) relaxed up to 6 Å on each side of the interface, and the same atoms of each slab alone, for up to three pairs of endings. The values are those of the pair with the highest work of separation less the cost of its two cuts, which is the potential's less what the bare slabs gain in DFT. Band edges are those of the unstrained bulk crystals in HSE06, plus any spin–orbit shift from r²SCAN in VASP, lined up by the atoms' potentials in each slab's middle, and followed to the interface along any field there.", "check_against_measurements": {"summary": "The valence offsets were compared with published measurements on 103 pairs, whatever face was measured, and the conduction offsets on 40, many of them derived from measured gaps. They were 0.91 and 0.93 eV off (root mean square). Half of the valence offsets were within 0.38 eV, but 19 missed by over 1 eV, and the worst by 3.9 eV. Sorted afterwards, those with a face that is said to be made neutral by a partly filled plane, or with a warning of a field, did no better than predicting no change, and those with a gap of over 6 eV were about 1.2 eV off. The work and the dipole are unchecked. About a fifth of the library was added after this comparison: most of its magnets, ordered alloys and semimetals, every crystal of over 24 atoms, and those with Pr, Nd or a noble gas.", "properties": {"valence offset": {"bar": "missed, with a mean error in a change of 0.92 eV, against a bar of 0.35 and 1.76 for predicting no change", "least_change_taken_as_resolved": "0.95 eV"}, "conduction offset": {"bar": "missed, with a mean error in a change of 0.70 eV, against a bar of 0.35 and 1.42 for predicting no change", "least_change_taken_as_resolved": "0.95 eV"}}}, "known_limit": "Our DFT code often warns that a k-mesh, which is shifted off Γ, lacks the crystal's symmetry. For 107 bulk crystals with that warning, the HSE06 gaps were within 0.1 eV of VASP's. Its effect on the slabs is untested.", "warnings": ["Spin–orbit coupling may close or invert As₂Te₃'s gap, which these edges don't allow for, so they may be out by a few tenths of an eV.", "Nothing tests how far the two crystals would react in time, or whether this interface could be grown. Other faces, endings or oxygen contents can give very different values."], "caution": "Some of these results are doubtful; see the notes after them.", "substrate": {"formula": "As2Te3", "space_group": "C2/m", "lattice_lengths_A": [14.653, 4.022, 10.022], "face": "(100)", "cells_in_the_ending": 1, "outer_planes_before_relaxing": "Te, AsTe at 1.3 Å, AsTe at 2.6 Å", "on_the_relaxed_bare_face": "each element's outermost atom lies at a depth of 0.0 Å for Te and 1.2 Å for As", "hse06_gap_eV": 0.67, "r2scan_rvv10_gap_without_spin_orbit_coupling_eV": 0.57, "spin_orbit_coupling_included": true, "bare_ionisation_energy_eV": 4.88, "bare_electron_affinity_eV": 4.22}, "film": {"formula": "Ge", "space_group": "Fd-3m", "lattice_lengths_A": [5.658, 5.658, 5.658], "face": "(100)", "cells_in_the_ending": 1, "outer_planes_before_relaxing": "Ge, Ge at 1.4 Å, Ge at 2.8 Å", "note": "The lattice lengths are the unstrained crystal's, and the bare levels the strained film's.", "hse06_gap_eV": 0.67, "r2scan_rvv10_gap_without_spin_orbit_coupling_eV": 0.44, "spin_orbit_coupling_included": true, "bare_ionisation_energy_eV": 4.66, "bare_electron_affinity_eV": 3.99}, "fit": "5 cells of Ge(100) on 2 of As₂Te₃(100), with [011] along [010], in 80.6 Å² and 170 atoms; the film is strained by +0.5% and +0.2% in the plane and −0.3% along its normal", "values": {"valence_offset_eV": 0.49, "conduction_offset_eV": 0.49, "work_of_separation_J_per_m2": 0.78, "shortest_distance_across_A": 2.34, "interface_dipole_eV": 0.26, "alignment": "staggered (type II), with the lower conduction edge in As₂Te₃ and the higher valence edge in Ge"}, "standard_errors": {}, "definitions": {"valence_offset_eV": "The film's valence edge less the substrate's.", "conduction_offset_eV": "The film's conduction edge less the substrate's.", "work_of_separation_J_per_m2": "The energy to part the interface into two relaxed slabs, with the film still strained.", "shortest_distance_across_A": "The shortest distance between an atom of the substrate and one of the film.", "interface_dipole_eV": "How far joining raises the film's levels against the substrate's, from where a common vacuum level puts them."}, "search": ["the learned potential PET-MAD, with D3's dispersion, relaxed 32 placings, and has a work of separation of 0.76 J/m² for this one", "As₂Te₃ ends, before relaxing and in one cell of its face, in Te, AsTe at 1.3 Å, AsTe at 2.6 Å", "Ge ends, before relaxing and in one cell of its face, in Ge, Ge at 1.4 Å, Ge at 2.8 Å", "the far face of Ge, away from the interface, is capped with hydrogen, which the count of atoms includes"], "other_endings": [], "bonding": "shortest distance across 2.34 Å (Ge–As, the film's atom first); contacts within 1.17 times their covalent radii and 0.7 Å of both atoms' shortest: Ge–As 1.2 per nm² at 2.34 Å, Ge–Te 6.2 per nm² at 2.67–2.81 Å", "structure": {"cell_A": [[4.022, 0.0, 0.0], [0.0, 20.045, 0.0], [0.0, 0.0, 64.8]], "symbols": "Te As Te As Te Te As Te As Te Te As Te As Te Te As Te As Te Te As Te As Te Te As Te As Te Te As Te As Te Te As Te As Te Te As Te As Te Te As Te As Te Te As Te As Te Te As Te As Te Te As Te As Te Te As Te As Te Te As Te As Te Te As Te As Te Ge Ge Ge Ge Ge Ge Ge Ge Ge Ge Ge Ge Ge Ge Ge Ge H H Ge Ge Ge Ge Ge Ge Ge Ge Ge Ge Ge Ge Ge Ge Ge Ge H H Ge Ge Ge Ge Ge Ge Ge Ge Ge Ge Ge Ge Ge Ge Ge Ge H H Ge Ge Ge Ge Ge Ge Ge Ge Ge Ge Ge Ge Ge Ge Ge Ge H H Ge Ge Ge Ge Ge Ge Ge Ge Ge Ge Ge Ge Ge Ge Ge Ge H H", "substrate_atoms": 80, "positions_from_the_learned_potential_A": [[2.01, 5.13, 6.54], [4.02, 6.5, 7.74], [4.01, 1.83, 7.96], [2.0, 3.48, 9.08], [2.0, 8.78, 9.39], [4.02, 5.36, 10.11], [4.01, 0.61, 10.42], [2.0, 2.27, 11.54], [2.01, 7.55, 11.71], [0.0, 8.96, 12.92], [4.02, 4.61, 13.91], [2.01, 6.02, 15.12], [2.01, 1.3, 15.3], [4.02, 2.95, 16.41], [4.02, 8.18, 16.68], [2.01, 4.8, 17.46], [2.01, 0.01, 17.73], [4.02, 1.66, 18.84], [4.02, 6.96, 19.02], [2.01, 8.37, 20.22], [2.01, 4.02, 21.22], [0.0, 5.43, 22.42], [4.02, 0.71, 22.6], [2.01, 2.36, 23.71], [2.01, 7.59, 23.98], [4.02, 4.21, 24.77], [0.0, 9.44, 25.04], [2.01, 1.07, 26.14], [2.01, 6.37, 26.32], [0.0, 7.78, 27.53], [4.02, 3.43, 28.52], [2.0, 4.78, 29.7], [1.94, 0.03, 29.74], [3.89, 1.55, 30.87], [3.99, 6.88, 31.25], [1.92, 3.42, 32.07], [2.21, 8.87, 32.44], [4.01, 0.34, 33.28], [3.87, 5.08, 33.13], [1.77, 6.64, 34.8], [2.01, 15.15, 6.54], [4.02, 16.53, 7.74], [4.01, 11.85, 7.96], [2.0, 13.51, 9.08], [2.0, 18.8, 9.39], [4.02, 15.39, 10.11], [4.01, 10.63, 10.42], [2.0, 12.29, 11.54], [2.01, 17.58, 11.71], [0.0, 18.98, 12.92], [4.02, 14.64, 13.91], [2.01, 16.04, 15.12], [2.01, 11.32, 15.3], [4.02, 12.97, 16.41], [4.02, 18.2, 16.68], [2.01, 14.82, 17.46], [2.01, 10.03, 17.73], [4.02, 11.68, 18.84], [4.02, 16.98, 19.02], [2.01, 18.39, 20.22], [2.01, 14.05, 21.22], [0.0, 15.45, 22.42], [4.02, 10.73, 22.6], [2.01, 12.38, 23.71], [2.01, 17.61, 23.98], [4.02, 14.23, 24.77], [0.0, 19.46, 25.04], [2.01, 11.09, 26.14], [2.01, 16.39, 26.32], [0.0, 17.8, 27.53], [4.02, 13.45, 28.52], [1.68, 15.06, 30.09], [2.17, 10.08, 30.04], [3.86, 12.01, 30.76], [3.98, 16.83, 31.13], [2.06, 13.5, 32.35], [1.78, 18.69, 32.2], [0.04, 10.4, 33.72], [3.79, 14.97, 33.89], [1.61, 17.4, 34.82], [1.58, 10.28, 57.31], [1.58, 12.29, 55.94], [3.59, 12.28, 54.54], [3.59, 10.28, 53.12], [1.57, 10.27, 51.71], [1.57, 8.27, 50.29], [3.59, 8.27, 48.89], [3.59, 10.27, 47.47], [1.57, 10.27, 46.06], [1.57, 12.28, 44.65], [3.59, 12.28, 43.24], [3.59, 10.27, 41.83], [1.58, 10.33, 40.44], [1.55, 12.28, 38.92], [3.55, 12.16, 37.44], [2.71, 10.21, 36.09], [2.77, 10.29, 58.26], [0.38, 10.28, 58.25], [1.58, 6.27, 57.31], [1.58, 8.28, 55.94], [3.59, 8.27, 54.54], [3.59, 6.27, 53.12], [1.57, 6.27, 51.71], [1.57, 4.26, 50.29], [3.59, 4.26, 48.89], [3.59, 6.27, 47.47], [1.57, 6.27, 46.06], [1.57, 8.27, 44.65], [3.59, 8.27, 43.24], [3.59, 6.27, 41.83], [1.58, 6.27, 40.42], [1.67, 8.32, 39.06], [3.69, 8.5, 37.65], [3.75, 6.33, 36.55], [2.77, 6.28, 58.26], [0.38, 6.27, 58.25], [1.58, 2.26, 57.31], [1.58, 4.27, 55.94], [3.59, 4.27, 54.54], [3.59, 2.26, 53.12], [1.57, 2.26, 51.71], [1.57, 0.25, 50.29], [3.59, 0.25, 48.89], [3.59, 2.26, 47.47], [1.57, 2.26, 46.06], [1.57, 4.26, 44.65], [3.59, 4.26, 43.24], [3.59, 2.26, 41.83], [1.58, 2.24, 40.41], [1.64, 4.25, 39.0], [3.66, 4.08, 37.57], [3.4, 2.36, 35.79], [2.77, 2.27, 58.26], [0.38, 2.26, 58.25], [1.58, 18.3, 57.31], [1.58, 0.26, 55.94], [3.59, 0.26, 54.54], [3.59, 18.3, 53.12], [1.57, 18.29, 51.71], [1.57, 16.29, 50.29], [3.59, 16.29, 48.89], [3.59, 18.29, 47.47], [1.57, 18.29, 46.06], [1.57, 0.25, 44.65], [3.59, 0.25, 43.24], [3.59, 18.29, 41.83], [1.57, 18.32, 40.4], [1.55, 0.27, 38.91], [3.56, 0.45, 37.43], [3.6, 18.22, 36.36], [2.77, 18.31, 58.26], [0.38, 18.3, 58.25], [1.58, 14.29, 57.31], [1.58, 16.3, 55.94], [3.59, 16.29, 54.54], [3.59, 14.29, 53.12], [1.57, 14.28, 51.71], [1.57, 12.28, 50.29], [3.59, 12.28, 48.89], [3.59, 14.28, 47.47], [1.57, 14.28, 46.06], [1.57, 16.29, 44.65], [3.59, 16.29, 43.24], [3.59, 14.28, 41.83], [1.57, 14.24, 40.43], [1.58, 16.25, 39.08], [3.59, 16.17, 37.69], [3.5, 14.23, 36.15], [2.77, 14.3, 58.26], [0.38, 14.29, 58.25]], "relaxed_positions_A": [[2.01, 5.13, 6.54], [4.02, 6.5, 7.74], [4.01, 1.83, 7.96], [2.0, 3.48, 9.08], [2.0, 8.78, 9.39], [4.02, 5.36, 10.11], [4.01, 0.61, 10.42], [2.0, 2.27, 11.54], [2.01, 7.55, 11.71], [0.0, 8.96, 12.92], [4.02, 4.61, 13.91], [2.01, 6.02, 15.12], [2.01, 1.3, 15.3], [4.02, 2.95, 16.41], [4.02, 8.18, 16.68], [2.01, 4.8, 17.46], [2.01, 0.01, 17.73], [4.02, 1.66, 18.84], [4.02, 6.96, 19.02], [2.01, 8.37, 20.22], [2.01, 4.02, 21.22], [0.0, 5.43, 22.42], [4.02, 0.71, 22.6], [2.01, 2.36, 23.71], [2.01, 7.59, 23.98], [4.02, 4.21, 24.77], [0.0, 9.44, 25.04], [2.01, 1.07, 26.14], [2.01, 6.37, 26.32], [0.0, 7.78, 27.53], [4.02, 3.43, 28.52], [2.02, 4.82, 29.74], [1.96, -0.09, 29.66], [4.0, 1.38, 30.74], [4.02, 6.72, 31.2], [2.0, 3.35, 32.07], [2.07, 8.9, 32.32], [4.05, 0.26, 33.28], [4.1, 4.96, 33.13], [1.75, 6.73, 34.8], [2.01, 15.15, 6.54], [4.02, 16.53, 7.74], [4.01, 11.85, 7.96], [2.0, 13.51, 9.08], [2.0, 18.8, 9.39], [4.02, 15.39, 10.11], [4.01, 10.63, 10.42], [2.0, 12.29, 11.54], [2.01, 17.58, 11.71], [0.0, 18.98, 12.92], [4.02, 14.64, 13.91], [2.01, 16.04, 15.12], [2.01, 11.32, 15.3], [4.02, 12.97, 16.41], [4.02, 18.2, 16.68], [2.01, 14.82, 17.46], [2.01, 10.03, 17.73], [4.02, 11.68, 18.84], [4.02, 16.98, 19.02], [2.01, 18.39, 20.22], [2.01, 14.05, 21.22], [0.0, 15.45, 22.42], [4.02, 10.73, 22.6], [2.01, 12.38, 23.71], [2.01, 17.61, 23.98], [4.02, 14.23, 24.77], [0.0, 19.46, 25.04], [2.01, 11.09, 26.14], [2.01, 16.39, 26.32], [0.0, 17.8, 27.53], [4.02, 13.45, 28.52], [1.75, 15.06, 30.0], [2.05, 10.02, 29.91], [3.87, 11.96, 30.75], [3.99, 16.81, 31.11], [1.97, 13.51, 32.16], [1.77, 18.53, 32.31], [0.01, 10.44, 33.54], [3.78, 15.08, 34.08], [1.72, 17.24, 34.75], [1.64, 10.37, 57.3], [1.64, 12.38, 55.93], [3.65, 12.37, 54.53], [3.64, 10.37, 53.11], [1.63, 10.36, 51.7], [1.63, 8.36, 50.28], [3.64, 8.36, 48.88], [3.64, 10.36, 47.46], [1.63, 10.36, 46.05], [1.63, 12.37, 44.64], [3.64, 12.37, 43.23], [3.64, 10.36, 41.82], [1.64, 10.4, 40.42], [1.66, 12.36, 38.94], [3.68, 12.22, 37.47], [2.79, 10.34, 36.05], [2.83, 10.38, 58.25], [0.44, 10.37, 58.24], [1.64, 6.36, 57.3], [1.64, 8.37, 55.93], [3.65, 8.36, 54.53], [3.64, 6.36, 53.11], [1.63, 6.35, 51.7], [1.63, 4.35, 50.28], [3.64, 4.35, 48.88], [3.64, 6.35, 47.46], [1.63, 6.35, 46.05], [1.63, 8.36, 44.64], [3.64, 8.36, 43.23], [3.64, 6.35, 41.82], [1.63, 6.35, 40.4], [1.66, 8.4, 39.03], [3.67, 8.57, 37.61], [3.75, 6.37, 36.53], [2.83, 6.37, 58.25], [0.44, 6.36, 58.24], [1.64, 2.35, 57.3], [1.64, 4.36, 55.93], [3.65, 4.35, 54.53], [3.64, 2.35, 53.11], [1.63, 2.34, 51.7], [1.63, 0.34, 50.28], [3.64, 0.34, 48.88], [3.64, 2.34, 47.46], [1.63, 2.34, 46.05], [1.63, 4.35, 44.64], [3.64, 4.35, 43.23], [3.64, 2.34, 41.82], [1.64, 2.33, 40.39], [1.67, 4.34, 38.98], [3.69, 4.13, 37.54], [3.61, 2.42, 35.72], [2.83, 2.36, 58.25], [0.44, 2.35, 58.24], [1.64, 18.39, 57.3], [1.64, 0.35, 55.93], [3.65, 0.34, 54.53], [3.64, 18.38, 53.11], [1.63, 18.38, 51.7], [1.63, 16.38, 50.28], [3.64, 16.38, 48.88], [3.64, 18.38, 47.46], [1.63, 18.38, 46.05], [1.63, 0.34, 44.64], [3.64, 0.34, 43.23], [3.64, 18.38, 41.82], [1.63, 18.44, 40.4], [1.62, 0.36, 38.88], [3.62, 0.55, 37.41], [3.71, 18.35, 36.25], [2.83, 18.4, 58.25], [0.44, 18.39, 58.24], [1.64, 14.38, 57.3], [1.64, 16.38, 55.93], [3.65, 16.38, 54.53], [3.64, 14.38, 53.11], [1.63, 14.37, 51.7], [1.63, 12.37, 50.28], [3.64, 12.37, 48.88], [3.64, 14.37, 47.46], [1.63, 14.37, 46.05], [1.63, 16.38, 44.64], [3.64, 16.38, 43.23], [3.64, 14.37, 41.82], [1.63, 14.34, 40.41], [1.65, 16.38, 39.1], [3.67, 16.36, 37.72], [3.68, 14.35, 36.3], [2.83, 14.39, 58.25], [0.44, 14.38, 58.24]], "largest_force_eV_per_A": 0.034}, "notes_on_the_results": {"warnings": ["Alone, the slab of Ge has states deep in its gap, as a face that isn't fully reconstructed does. Its bare levels, the dipole and the work may therefore be far from a real surface's, and so may the line-up where the crystals hardly bond.", "The joined cell has next to no gap in r²SCAN, so the offsets depend on how the states there are filled."]}, "run_times": ["structure search with the learned potential PET-MAD and D3 (170 atoms): 313 s on 16 vCPUs (AMD EPYC).", "r²SCAN+rVV10 potentials and edges of a bulk crystal in our DFT code, 2 runs (2 to 10 atoms): 3 to 6 s each on 16 vCPUs (AMD EPYC).", "HSE06 band edges of a bulk crystal in our DFT code, 2 runs (2 to 10 atoms): 4 to 19 s each on 16 vCPUs (AMD EPYC).", "r²SCAN+rVV10 relaxation of a slab in our DFT code, 3 runs (80 to 170 atoms): 145 to 1,898 s each on 16 vCPUs (AMD EPYC, Intel Xeon).", "r²SCAN+rVV10 single point of a slab in our DFT code (170 atoms): 383 s on 60 vCPUs (Intel Xeon).", "r²SCAN+rVV10 single point of a slab in our DFT code, 2 runs (80 to 90 atoms): 67 to 136 s each on 16 vCPUs (AMD EPYC)."]}